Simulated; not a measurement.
{"formula": "Hf3Co2Ga4", "space_group": "P-6", "property": "magnetocrystalline anisotropy and orbital moments", "method": {"name": "r²SCAN with spin–orbit coupling, in the projected form, by second variation, summed by tetrahedra", "program": "dft", "known_error": "On 20 ferromagnetic metals in our tests, given their measured structures and orders, it had the measured easy direction for 16 and the anisotropy constant within a factor of two for 10, but another order can reverse its sign. r²SCAN has no unique form for spins that can tilt. On 60 random magnets with small cells, in the DFT code but with smearing, older PAW data and coarser k-meshes, the spin–orbit part in its multicollinear form, which we trust less, differed from the projected form's by a median of 21%, and had the other sign for 6. In the projected form, second variation came within 10% of self-consistent runs for 56 of the 58 of those that had both."}, "notes": ["With so heavy an element, second variation can be a third off a self-consistent result.", "The anisotropy is for 0 K, and includes the dipolar energy. We haven't tested the orbital moments against measurements."], "caution": "The crystal's structure or ground state is in some doubt; see the notes after the results.", "values": {"anisotropy_constant_MJ_per_m3": -0.08, "anisotropy_energy_meV_per_magnetic_atom": -0.071, "easy_plane_at_right_angles_to": "c", "direction_is_clear_of_the_k_point_error": true, "orbital_moments_μB": {"spins along c": {"Co2": 0.036}, "spins along a": {"Co2": 0.07}}}, "structure": {"cell": {"a": 6.531, "c": 3.825}, "sites": [["Hf", "3j", 0.0158, 0.4165, 0], ["Co", "1a", 0, 0, 0], ["Co", "1d", "1/3", "2/3", 0.5], ["Ga", "1f", "2/3", "1/3", 0.5], ["Ga", "3k", 0.0128, 0.7631, 0.5]], "relaxed_in": "r²SCAN", "starting_structure": "a guess, made by putting other elements into another crystal's structure, and relaxing or resizing it with learned potentials"}, "ground_state": {"method": "r²SCAN", "program": "dft", "energy_above_hull_meV_per_atom": 0, "magnetic_order": "antiferromagnetic"}, "notes_on_the_results": {"notes": ["In the calculated order, spins are opposed in all of the Co2–Co2 pairs at 3.82 Å. An element's sites are numbered as they come in the structure. The real crystal's pattern can be another.", "Spin–orbit coupling is added to the collinear state by second variation. In r²SCAN the spin moments within atomic spheres are Co2 ±0.89 μB.", "The spins lie in the plane at right angles to c. Along c they cost 0.071 meV per magnetic atom more, so K = −0.080 MJ/m³, to within about 0.009 from the k-points and how they are summed.", "In meV per magnetic atom, the energy along a less that along c is made of −0.055 from spin–orbit coupling in second variation with smearing, −0.014 from removing the smearing and −0.002 from the dipolar fields between the atoms (without a sample's shape). Half the change in each element's spin–orbit energy is Hf −0.032, Co −0.031, Ga +0.003. That splits what two elements cause together equally between them, and would add up to the first part if second order were exact.", "Orbital moments are means over a site's atoms, projected on orthogonalised (Löwdin) atomic orbitals, in second variation, and positive where parallel to the atom's spin.", "The dipolar part is summed over the spin density of the run without spin–orbit coupling. It leaves out each atom's field on itself, taking an atom to be all the points that lie nearest to it. With touching spheres as the atoms, it would be −0.004 meV per magnetic atom, in place of −0.002.", "In its projected form, r²SCAN sees the spin density only along the direction that is being tested, so a tilt of the spins away from that direction has no exchange field.", "The finest k-mesh has 1,440 points. The directions' energies are summed on it by tetrahedra, which have no smearing but converge more slowly with the k-mesh. The density, the spin and orbital moments and the elements' shares have a Gaussian smearing of 0.1 eV. The PAW data and the cutoff, of 561 eV, are the defaults of the DFT code.", "The remaining notes are on the crystal's structure and ground state.", "Only some starts reach its moments, and DFT often gives such a metal moments that the real one lacks, so this one's may not be real."]}, "run_times": {"this_property": ["r²SCAN single point (18 atoms, 180 k-points, spin-polarised): 68 s on 8 vCPUs (Intel Xeon).", "NumPy and SciPy, dipolar sum over the spin density: 8 s on 8 vCPUs (Intel Xeon).", "r²SCAN single point with force-theorem magnetic anisotropy, continued from the converged state (18 atoms, 180 k-points, 1,440-point k-mesh for the non-self-consistent bands, spin-polarised): 11 min on 8 vCPUs (Intel Xeon).", "Together these used 97 vCPU-minutes."]}}